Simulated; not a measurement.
{"formula": "MgIrGa2", "space_group": "P2_1/c", "property": "Bader charges", "method": {"name": "r²SCAN, with Bader's analysis of the density", "program": "our DFT code", "known_error": "In our tests on over 100 crystals, our DFT code's and VASP's mean charges of an element differed by 0.01 e in the median, and by about 0.3 e at most, in perchlorates, where our DFT code's match a calculation with all the electrons."}, "notes": ["A Bader charge is not an oxidation state: in a salt it's usually smaller, and in an alloy it also counts how the atoms share the space.", "Our own script averages the atoms' charges, and gives any maximum of the density on a bond between two like atoms of a non-metal or metalloid to those atoms.", "The values leave out spin–orbit coupling.", "The remaining notes are on the crystal's structure and ground state.", "In an intermetallic compound, boride, carbide or silicide of a transition metal, the gap in r²SCAN can be too wide as well as too narrow."], "caution": "The crystal's structure or ground state is in some doubt; see the notes after the results.", "values": {"mean_charges_e": {"Mg": 1.6, "Ir": -2.04, "Ga": 0.22}, "mean_basin_volumes_Å3": {"Mg": 6.1, "Ir": 27.2, "Ga": 16.3}}, "structure": {"cell": {"a": 5.228, "b": 7.523, "c": 8.189, "beta": 125.07}, "sites": [["Mg", "4e", 0.1939, 0.0487, 0.3057], ["Ir", "4e", 0.2903, 0.1029, 0.6965], ["Ga", "4e", 0.2209, 0.7234, 0.0835], ["Ga", "4e", 0.3731, 0.1359, 0.0324]], "relaxed_in": "r²SCAN", "starting_structure": "a guess, made by putting other elements into another crystal's structure, and relaxing or resizing it with learned potentials"}, "ground_state": {"method": "r²SCAN", "program": "our DFT code", "energy_above_hull_meV_per_atom": 0, "magnetic_order": "none"}, "notes_on_the_results": {"notes": ["The remaining notes are on the crystal's structure and ground state.", "Learned potentials relaxed some other structures of this formula and put them higher, and DFT didn't calculate them, so one may still be lower."]}, "run_times": {"this_property": ["Our DFT code, r²SCAN single point with Bader charges (16 atoms, 160 k-points): 19 s on 16 vCPUs (AMD EPYC)."]}}